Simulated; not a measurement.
{"series": "Cr at the Σ5 (210)[001] symmetric tilt boundary of fcc metals", "what_changes": "the host", "about": "These values are gathered from the members' own records, and the series may have further members that aren't given here. A pair of members is compared in the methods that have both. The methods disagree on it if two put it in opposite orders, each by more than any stated margin, and it's otherwise too close to tell if one is within that margin. Signs are counted likewise. A percentage is null where the mean size is within the margin. Agreement between methods doesn't show that they're right.", "quantities": [{"quantity": "segregation energy, in eV: the guest's lowest form at the boundary less its lowest in the bulk, so negative where it's bound", "methods_and_checks": [{"for": ["Ni"], "about": "In our tests on 14 cases in metals, twice the area moved the lowest segregation energy by 0.04 eV on average (6% of the mean size, and at most 0.20 eV), and the change in the work of separation by 0.05 eV on average (5% of the mean size, and at most 0.39 eV). Harder searches on other potentials found a form over 0.05 eV lower, in the bulk or at the boundary, in none of 40 random cases, and on the faces in 1 of 40. This sort missed its lab check, of segregation energies in metals. Differences between guests' enthalpies in one metal were off by 0.43 eV, or 139% of their measured size. The median of three of our higher-energy boundaries stood for a polycrystal. Ours is the lowest site's energy at 0 K, while a measurement is made hot, and averages over many sites."}, {"for": ["Cu", "Rh"], "about": "r²SCAN relaxations, from a learned potential's search, with the other methods as single points on those structures, scaled to their own lattices. They're at 0 K, with one guest in a small periodic cell. In our tests on 14 cases in metals, twice the area moved the lowest segregation energy by 0.04 eV on average (6% of the mean size, and at most 0.20 eV), and the change in the work of separation by 0.05 eV on average (5% of the mean size, and at most 0.39 eV). Harder searches on other potentials found a form over 0.05 eV lower, in the bulk or at the boundary, in none of 40 random cases, and on the faces in 1 of 40. This sort missed its lab check, of segregation energies in metals. Differences between guests' enthalpies in one metal were off by 0.43 eV, or 139% of their measured size. The median of three of our higher-energy boundaries stood for a polycrystal. Ours is the lowest site's energy at 0 K, while a measurement is made hot, and averages over many sites."}], "members": [{"member": "Ni"}, {"member": "Cu", "r²SCAN": -0.34, "PBEsol": -0.21, "RPBE": -0.22}, {"member": "Rh", "r²SCAN": -0.09, "PBEsol": -0.28, "RPBE": -0.16}]}, {"quantity": "change in the ideal work of separation, in eV for each guest, when the boundary is parted into two free faces, with the guest in its lowest form on or just under either face", "methods_and_checks": [{"for": ["Ni"], "about": "In our tests on 14 cases in metals, twice the area moved the lowest segregation energy by 0.04 eV on average (6% of the mean size, and at most 0.20 eV), and the change in the work of separation by 0.05 eV on average (5% of the mean size, and at most 0.39 eV). Harder searches on other potentials found a form over 0.05 eV lower, in the bulk or at the boundary, in none of 40 random cases, and on the faces in 1 of 40. This sort passed its lab check, of the sign of a guest's effect on cohesion in metals. Most of those measurements are loose, and the size of the change is unchecked."}, {"for": ["Cu", "Rh"], "about": "r²SCAN relaxations, from a learned potential's search, with the other methods as single points on those structures, scaled to their own lattices. They're at 0 K, with one guest in a small periodic cell. In our tests on 14 cases in metals, twice the area moved the lowest segregation energy by 0.04 eV on average (6% of the mean size, and at most 0.20 eV), and the change in the work of separation by 0.05 eV on average (5% of the mean size, and at most 0.39 eV). Harder searches on other potentials found a form over 0.05 eV lower, in the bulk or at the boundary, in none of 40 random cases, and on the faces in 1 of 40. This sort passed its lab check, of the sign of a guest's effect on cohesion in metals. Most of those measurements are loose, and the size of the change is unchecked."}], "members": [{"member": "Ni"}, {"member": "Cu", "r²SCAN": 0.11, "PBEsol": 0.3, "RPBE": 0.33}, {"member": "Rh", "note": "In r²SCAN, on the faces, the cell without the guest is magnetic, which may be an artefact.", "r²SCAN": -0.11, "PBEsol": 0.11, "RPBE": 0.0}]}]}